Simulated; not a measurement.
{"formula": "LaTiAsO2", "space_group": "Cmcm", "property": "phonon spectrum", "method": {"name": "harmonic phonons by finite displacements in r²SCAN", "program": "The DFT code for the forces and phonopy 4.13 for the interpolation, with our own scripts for the force constants and sums", "known_error": "In our tests on crystals that r²SCAN makes metals without moments, the entropy at 298 K was typically 2% from the measured one and at worst 13% too low (13 crystals), the highest optical frequency at Γ, without any longitudinal shift, typically 4% and at worst 14% (14), and the zone's boundary wasn't tested."}, "notes": ["The force constants are from frozen waves at 6 distinct wavevectors, on a superlattice that is at least 7 Å across.", "The electrons are smeared by 0.15 eV, which weakens any anomaly that comes from the Fermi surface.", "On a superlattice under 10 Å across the displacements may be off by 5% or more, since it has few of the long waves on which they rest.", "The sums over the modes are given whether or not the crystal survives to each temperature, and leave out anharmonicity, thermal expansion and the electrons' part.", "The k-points can move a metal's low modes far: in our tests a denser mesh raised one by half in one metal, and made a large imaginary one real in another.", "An instability that the Fermi surface causes between the calculated wavevectors could be missed, as could a weak one to a uniform strain.", "The Debye temperature is that of a Debye spectrum with the same mean frequency, and can lie far from the usual one, which rests on the sound waves.", "The dispersion's lines are in the reciprocal axes of the conventional cell, and run from Γ up to the wave that doubles the primitive cell. A point with * is interpolated, which is least sure for the lowest branches, and can make a real mode imaginary. On a superlattice under 10 Å across, a low mode with * can be off by half or more, as one was in our test of HfVGe.", "Wavevectors q are in the reciprocal axes of the conventional cell. After ≡ comes the shortest equivalent one."], "caution": "Some of these results are doubtful; see the notes after them.", "values": {"has_imaginary_modes": false, "highest_frequency_cm-1": 657, "optical_frequencies_at_gamma_cm-1": [100, 106, 111, 111, 111, 158, 159, 171, 184, 194, 196, 202, 226, 239, 263, 270, 277, 279, 307, 333, 344, 375, 378, 433, 528, 565, 632], "frequencies_at_zone_boundary_cm-1": {"q = (0, 0, 1/2)": [73, 73, 75, 75, 106, 106, 123, 123, 156, 156, 160, 160, 170, 170, 231, 231, 248, 248, 273, 273, 329, 329, 339, 339, 381, 381, 482, 482, 605, 605], "q = (1, 0, 0) ≡ (0, 1, 0)": [77, 82, 84, 84, 101, 113, 119, 122, 142, 145, 168, 183, 196, 198, 202, 225, 246, 272, 287, 292, 301, 304, 309, 332, 377, 411, 525, 527, 625, 647], "q = (1, 0, 1/2) ≡ (0, 1, 1/2)": [90, 90, 98, 98, 99, 99, 126, 126, 145, 145, 162, 162, 173, 173, 232, 232, 252, 252, 296, 296, 312, 312, 322, 322, 378, 378, 541, 541, 607, 607], "q = (1/2, 1/2, 0)": [101, 113, 120, 122, 126, 137, 145, 145, 147, 166, 167, 174, 178, 190, 213, 218, 231, 244, 277, 299, 299, 316, 321, 328, 391, 409, 486, 527, 557, 560], "q = (1/2, 1/2, 1/2)": [107, 107, 116, 116, 143, 143, 158, 158, 160, 160, 167, 167, 194, 194, 204, 204, 233, 233, 286, 286, 301, 301, 354, 354, 374, 374, 508, 508, 559, 559]}, "dispersion_cm-1": {"(ζ, 0, 0)": {"ζ = 0": [0, 0, 0, 100, 106, 111, 111, 111, 158, 159, 171, 184, 194, 196, 202, 226, 239, 263, 270, 277, 279, 307, 333, 344, 375, 378, 433, 528, 565, 632], "ζ = 1/2*": [107, 108, 109, 129, 131, 134, 137, 148, 156, 167, 167, 174, 177, 190, 212, 218, 232, 246, 283, 286, 305, 310, 319, 334, 388, 412, 486, 522, 557, 563], "ζ = 1": [77, 82, 84, 84, 101, 113, 119, 122, 142, 145, 168, 183, 196, 198, 202, 225, 246, 272, 287, 292, 301, 304, 309, 332, 377, 411, 525, 527, 625, 647]}, "(0, ζ, 0)": {"ζ = 0": [0, 0, 0, 100, 106, 111, 111, 111, 158, 159, 171, 184, 194, 196, 202, 226, 239, 263, 270, 277, 279, 307, 333, 344, 375, 378, 433, 528, 565, 632], "ζ = 1/2*": [45, 48, 96, 100, 101, 102, 114, 116, 146, 152, 166, 183, 195, 199, 199, 237, 239, 269, 280, 280, 286, 305, 325, 339, 374, 403, 468, 555, 559, 653], "ζ = 1": [77, 82, 84, 84, 101, 113, 119, 122, 142, 145, 168, 183, 196, 198, 202, 225, 246, 272, 287, 292, 301, 304, 309, 332, 377, 411, 525, 527, 625, 647]}, "(0, 0, ζ)": {"ζ = 0": [0, 0, 0, 100, 106, 111, 111, 111, 158, 159, 171, 184, 194, 196, 202, 226, 239, 263, 270, 277, 279, 307, 333, 344, 375, 378, 433, 528, 565, 632], "ζ = 1/4*": [38, 41, 68, 93, 100, 108, 110, 123, 157, 158, 159, 177, 185, 190, 213, 232, 238, 256, 271, 276, 304, 320, 335, 343, 376, 381, 446, 515, 581, 624], "ζ = 1/2": [73, 73, 75, 75, 106, 106, 123, 123, 156, 156, 160, 160, 170, 170, 231, 231, 248, 248, 273, 273, 329, 329, 339, 339, 381, 381, 482, 482, 605, 605]}}, "density_of_states": {"bin_width_cm-1": 40, "percent_of_modes": [0, 2, 14, 16, 14, 10, 5, 12, 7, 5, 1, 1, 3, 3, 4, 2, 0]}, "mean_frequency_cm-1": 255, "mean_frequency_by_element_cm-1": {"La": 132, "Ti": 223, "As": 169, "O": 376}, "debye_temperature_of_the_mean_frequency_K": 490, "widest_gap_cm-1": 17, "branch_groups": [{"branches": 26, "range_cm-1": [0, 416], "kinetic_energy_percent": {"O": 34, "As": 23, "La": 23, "Ti": 20}}, {"branches": 4, "range_cm-1": [433, 657], "kinetic_energy_percent": {"O": 82, "Ti": 17}}], "zero_point_energy_meV_per_atom": 47.5, "vibrational_free_energy_meV_per_atom": {"50 K": 47, "100 K": 45, "200 K": 32, "298 K": 10, "600 K": -97, "1000 K": -297}, "vibrational_entropy_J_per_K_mol_atoms": {"50 K": 1.6, "100 K": 6.8, "200 K": 17.4, "298 K": 25.4, "600 K": 41.5, "1000 K": 53.9}, "isochoric_heat_capacity_J_per_K_mol_atoms": {"50 K": 4.2, "100 K": 11.3, "200 K": 18.7, "298 K": 21.5, "600 K": 24.0, "1000 K": 24.6}, "isochoric_specific_heat_at_298_K_J_per_g_K": 0.367, "mean_on_site_force_constant_N_per_m": {"La": 164, "Ti": 183, "As": 136, "O": 147}, "rms_displacement_along_one_axis_at_298_K_Å": {"La": 0.066, "Ti": 0.08, "As": 0.069, "O": 0.077}, "rms_displacement_along_one_axis_at_0_K_Å": {"La": 0.032, "Ti": 0.045, "As": 0.038, "O": 0.056}, "rms_displacement_by_axis_at_298_K_Å": {"La": {"a": 0.063, "b": 0.063, "c": 0.07}, "Ti": {"a": 0.098, "b": 0.06, "c": 0.078}, "As": {"a": 0.063, "b": 0.075, "c": 0.067}, "O": {"a": 0.082, "b": 0.068, "c": 0.079}}}, "structure": {"cell": {"a": 3.796, "b": 11.726, "c": 7.131}, "sites": [["La", "4c", 0, 0.2733, 0.25], ["Ti", "4a", 0, 0, 0], ["As", "4c", 0, 0.5441, 0.25], ["O", "8f", 0, 0.1583, 0.5503]], "relaxed_in": "r²SCAN", "starting_structure": "a guess, made by putting other elements into another crystal's structure, and relaxing or resizing it with learned potentials"}, "ground_state": {"method": "r²SCAN", "program": "dft", "energy_above_hull_meV_per_atom": 0, "magnetic_order": "none"}, "notes_on_the_results": {"notes": ["The zone's boundary is listed only where a wave doubles the cell. The softest mode there has 52% of its kinetic energy on La, 30% on As and 10% on Ti, and moves the atoms mostly along b.", "It's calculated as a metal, without LO–TO splitting, so if the real crystal has a gap, the top of each band of modes may be too low.", "The remaining notes are on the crystal's structure and ground state.", "The ground state's bands, in r²SCAN, touch or overlap only slightly, and that functional can close a real gap."]}, "run_times": {"this_property": ["r²SCAN single point (10 atoms, 384 k-points): 26 s on 4 vCPUs (AMD EPYC).", "r²SCAN single point, 47 runs: from 18 s (10 atoms, 384 k-points) to 58 s (20 atoms, 192 k-points) on 16 vCPUs (AMD EPYC), summing to 26 min.", "phonopy, phonon spectrum and thermal properties from given force constants (10 atoms): 2 s on 4 vCPUs (AMD EPYC).", "phonopy, phonon density of states from given force constants (10 atoms): 1 s on 4 vCPUs (AMD EPYC).", "phonopy, phonon dispersion from given force constants (10 atoms): 1 s on 4 vCPUs (AMD EPYC).", "Together these used 7.1 vCPU-hours."]}}